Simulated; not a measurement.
{"formula": "La10GaSi5", "space_group": "C2", "property": "orbital make-up of the electronic states", "method": {"name": "r²SCAN, with Löwdin's projections of the states", "program": "our DFT code", "known_error": "In our tests on 61 crystals, our DFT code and VASP agreed within 0.05 eV on a centre and 1 point on a share nine times in ten, but another choice of orbitals often changes a share by 10 to 60% of itself, and typically moves a centre by 0.1 eV, or by 0.3 for an early metal's d and 0.7 for a metal's p."}, "notes": ["Our DFT code projects the states on free atoms' orbitals, made orthogonal by Löwdin's method, and our own script averages over energy, so counts and shares are approximate.", "A shell's centre is the mean energy of the middle 80% of its filled states, over all its element's atoms, and its marks are the means around their 10% and 90% points. Its count includes its share of the bonds, so a formally empty shell has one too.", "Energies are from the Fermi level, and states are counted down to −12 eV, or −17 for La 5d, Ga 4s, Ga 4p and Si 3p. A shell may have gaps between its marks, so its centre is a mean and needn't be a level. Weight in a distant band can pull a mark far out, and the centre too.", "Densities of states are of both spins, and are converged to about 5%, except beside narrow peaks and in dips. Those at the Fermi level are averaged over about 0.1 eV, so beside a steep edge they take in its tail.", "The rest of the states lies in shells that aren't named, such as most elements' outer s, or in no orbital, as between the atoms. Most metals' empty p shells aren't projected on, so their neighbours' counts and shares take in part of that weight.", "The d shell of La is wide enough to take in part of the neighbours' states, so its weight in the filled states and at the Fermi level can be too high.", "The f shell of La is empty in the free atom, so its count is mixed in from other states, and its weight in the filled states and at the Fermi level depends much on the projection."], "caution": "The crystal's structure or ground state is in some doubt; see the notes after the results.", "structure": {"cell": {"a": 11.329, "b": 11.339, "c": 9.115, "beta": 128.36}, "sites": [["La", "4c", 0.0334, 0, 0.7096], ["La", "4c", 0.1396, 0.3167, 0.2921], ["La", "4c", 0.1539, 0.6662, 0.2939], ["La", "4c", 0.1763, 0.4865, 0.7098], ["La", "4c", 0.2219, 0.7417, 0.9373], ["Ga", "2a", 0, 0.8753, 0], ["Si", "2a", 0, 0.108, 0], ["Si", "2b", 0, 0.243, 0.5], ["Si", "2b", 0, 0.7428, 0.5], ["Si", "4c", 0.1129, 0.4924, 0.9996]], "relaxed_in": "r²SCAN", "starting_structure": "a guess, made by putting other elements into another crystal's structure, and relaxing or resizing it with learned potentials"}, "values": {"filled_shells": {"La 5d": {"electrons_per_atom": 2.2, "centre_eV": -1.61, "lower_mark_eV": -5.3, "upper_mark_eV": -0.2}, "La 4f": {"electrons_per_atom": 0.1, "centre_eV": -1.25, "lower_mark_eV": -3.7, "upper_mark_eV": -0.2}, "Ga 4s": {"electrons_per_atom": 1.1, "centre_eV": -5.89, "lower_mark_eV": -7.7, "upper_mark_eV": -4.0}, "Ga 4p": {"electrons_per_atom": 2.1, "centre_eV": -1.46, "lower_mark_eV": -4.2, "upper_mark_eV": -0.5}, "Si 3p": {"electrons_per_atom": 2.9, "centre_eV": -1.99, "lower_mark_eV": -3.2, "upper_mark_eV": -1.0}}, "states_at_the_fermi_level_per_eV_per_atom": 0.78, "mean_states_per_eV_per_atom_in_ranges_from_the_fermi_level": {"−1.5 to 0 eV": 0.75, "−0.3 to 0 eV": 0.71, "0 to 0.3 eV": 0.82, "0 to 1.5 eV": 1.13}, "shares_at_the_fermi_level_percent": {"La 5d": 77, "La 4f": 7, "Si 3p": 6, "Ga 4p": 2, "the rest": 7}, "states_at_the_fermi_level_per_eV_per_atom_of_its_element": {"La 5d": 0.96, "La 4f": 0.09, "Ga 4s": 0.02, "Ga 4p": 0.29, "Si 3p": 0.16}}, "ground_state": {"method": "r²SCAN", "program": "our DFT code", "energy_above_hull_meV_per_atom": 0, "magnetic_order": "antiferromagnetic"}, "notes_on_the_results": {"notes": ["Within 1.5 eV of the Fermi level the density of states, per eV and atom and averaged over about 0.1 eV, is highest (1.75) at the upper end of that range. Within 1.5 eV of the Fermi level it is lowest (0.58) at −1.15 eV.", "The remaining notes are on the crystal's structure and ground state.", "The crystal's relaxation began in space group Fmm2 with 16 atoms in the primitive cell, and didn't keep that symmetry.", "DFT often gives a metal weak moments that the real one lacks, so this one's may not be real.", "Against the structure on which the magnetic orders were first compared, the lowest one's relaxation strains the crystal by up to 2.3% and shifts atoms by up to 0.44 Å."]}, "run_times": {"this_property": ["Our DFT code, r²SCAN single point with density of states (32 atoms, 75 k-points, 400-point k-mesh for the density of states, spin-polarised): 37 min on 32 vCPUs (Intel Xeon)."]}}